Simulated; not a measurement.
{"title": "Diffusion of In through NbSi₂, as an interstitial", "series": ["Guests in NbSi₂, between the sites", "In in silicides, between the sites"], "method": "Plane-wave PAW DFT in our DFT code, in a neutral periodic cell of the ideal crystal, of fixed size, at 0 K, with no zero-point energy or spin–orbit coupling. The learned potential PET-OMat-S 1.0 proposed starting structures, and gives none of the values. r²SCAN relaxed them with quicker settings: a 2×2×2 k-mesh, a smearing of 0.2 eV, coarser grids, larger cores for a host's late metals, and plane waves that fade out around 390 eV. r²SCAN's energies are single points at those structures, on a 5×5×5 mesh (interpolated from a coarser one) with that cutoff at 390 eV and a search for lower electronic and magnetic states, and are extrapolated from a smearing of 0.1 eV to none. PBEsol, RPBE and optB86b-vdW gave single points on the coarse mesh, with spin only where r²SCAN has moments and with those structures stretched to each one's own lattice, and take r²SCAN's correction for the mesh. As a second code, VASP repeated r²SCAN's single points on the coarse mesh, at 600 eV and with its own PAW datasets, and takes the same correction. It's left out where its run seems to have lost the guest's moment, or didn't converge.", "search": "The potential found 19 forms and tried 95 paths between them. r²SCAN then made 33 relaxations, screened the saddles that could matter by single points, and made 25 climbing-image elastic bands, from bent starts. No saddle's vibrations were calculated. The search lets the guest push out a host atom that stays near, but adds no other defect to the ideal crystal. This is diffusion through the perfect lattice, while in a real film grain boundaries are often much faster.", "definitions": "The migration barrier is the highest saddle of the lowest path found on which the guest can travel without end, over the defect's lowest form. The highest saddle over the guest's own element is the solution energy plus the barrier. The guest comes from body-centred tetragonal In. A relaxation volume is by how much the defect would swell the crystal at a fixed shape (which the bulk modulus also assumes), and directions are on the conventional cell's three axes.", "known_errors": "Interstitials' barriers in compounds haven't been checked against measurements. In tests, a final mesh 1.6 times as dense moved 9 barriers by 0.01 eV on average (0.4% of their size, and 0.03 eV at most), and 21 vacancies' formation energies by 0.03 eV on average (1.4% of their size, and 0.13 eV at most). Cells of twice the size moved 14 barriers by 0.09 eV on average (3.0% of their size, and 0.39 eV at most), and 12 vacancies' formation energies by 0.07 eV on average (2.3% of their size, and 0.29 eV at most). VASP in our DFT code's place moved 7 barriers by 0.01 eV on average (0.3% of their size, and 0.02 eV at most), and 4 vacancies' formation energies by 0.01 eV on average (0.3% of their size, and 0.02 eV at most). The search can miss a lower path or form. Of 53 routes that a test searched again, twice as hard and with other potentials, 4 ended with a saddle or a resting form over 0.1 eV lower, and 2 with one that much higher, by up to 23% of the barrier. ", "host": {"name": "NbSi₂", "structure": "CrSi₂ type", "space_group": "P6_222 (180)", "r²SCAN lattice constants, Å": [4.795, 4.795, 6.582], "r²SCAN bulk modulus, GPa": 185, "supercell": "162 sites, at least 13.16 Å from their images", "formation energy, eV per atom": {"r²SCAN": -0.54, "PBEsol": -0.66, "RPBE": -0.53, "optB86b-vdW": -0.53, "r²SCAN in VASP": -0.53}, "r²SCAN mean Bader charges, e": {"Nb": 0.9, "Si": -0.45}, "r²SCAN chemical potentials, in eV from the pure elements'": {"Nb-rich": {"Nb": 0.0, "Si": -0.8}, "Si-rich": {"Nb": -1.61, "Si": 0.0}}}, "values": {"migration barrier, eV": {"r²SCAN": 2.01, "PBEsol": 1.89, "RPBE": 1.88, "optB86b-vdW": 1.87, "r²SCAN in VASP": 2.01}, "solution energy, eV": {"r²SCAN": 4.68, "PBEsol": 4.83, "RPBE": 4.84, "optB86b-vdW": 4.69, "r²SCAN in VASP": 4.67}, "highest saddle over the guest's own element, eV": {"r²SCAN": 6.69, "PBEsol": 6.72, "RPBE": 6.72, "optB86b-vdW": 6.56, "r²SCAN in VASP": 6.68}, "directions": "That barrier is for travel along [0 0 1] or any equivalent.", "migration barrier in all three dimensions, eV": {"r²SCAN": 2.23, "PBEsol": 2.23, "RPBE": 2.16, "optB86b-vdW": 2.15, "r²SCAN in VASP": 2.23}, "agreement": "r²SCAN, PBEsol, RPBE and optB86b-vdW put the migration barrier from 1.87 to 2.01 eV, a spread of 7% of r²SCAN's value."}, "rates": {"about": "Each is log₁₀ of a rate in s⁻¹, as ν exp(−E/kT) with that functional's energy. ν is 3.4 THz, the frequency in a sine-shaped well of the limiting hop's r²SCAN height, length and mass. That leaves out the entropy and the number of equivalent hops, which can add two or more decades, and an error of 0.1 eV is 0.75 decades at 400 °C.", "one interstitial's passages over the highest saddle": {"100 °C": {"r²SCAN": -14.6, "PBEsol": -13.0, "RPBE": -12.8, "optB86b-vdW": -12.8}, "400 °C": {"r²SCAN": -2.5, "PBEsol": -1.6, "RPBE": -1.5, "optB86b-vdW": -1.5}, "800 °C": {"r²SCAN": 3.1, "PBEsol": 3.6, "RPBE": 3.7, "optB86b-vdW": 3.7}}}, "the lowest form, in r²SCAN": {"form": "The guest is on a site of Si, 0.11 Å from its centre. An atom of Si (3.7 Å from the guest) lies off the sites, 2.24 Å from an atom of Si.", "guest's nearest atoms' distances, Å": {"Si": [2.66, 2.69, 2.8, 2.85, 2.91, 3.21, 3.22, 3.3, 3.33], "Nb": [2.73, 2.73, 2.85, 2.87, 2.88]}, "guest's moment, μB": 0.0, "relaxation volume, Å³": 26.7, "atoms around the guest (x y z from it, Å)": "Si 0.12 -1.40 2.25; Si 1.30 0.66 -2.26; Nb -1.17 -0.70 -2.36; Nb 0.10 1.50 2.28; Si 2.45 -1.36 -0.02; Si -0.02 2.85 0.00; Nb 0.10 -2.85 -0.02; Nb -2.45 1.50 -0.04; Nb 2.50 1.43 -0.03; Si -2.21 -1.87 -0.37; Si 2.38 -0.01 2.16; Si 1.25 -1.97 -2.21; Si -1.15 2.16 -2.21; Si -2.19 0.47 2.46"}, "the highest saddle, in r²SCAN": {"on a hop in which": "an atom of Si moves 2.43 Å, an atom of Si moves 1.79 Å and the guest moves 1.76 Å", "guest's nearest atoms' distances, Å": {"Si": [2.39, 2.41, 2.45, 2.5], "Nb": [2.63, 2.65, 2.84, 3.08]}, "guest's Bader charge, e": -0.24, "guest's Bader volume, Å³": 16.6, "guest's moment, μB": 0.0, "relaxation volume, Å³": 29.0, "atoms around the guest (x y z from it, Å)": "Si 0.86 -1.43 1.71; Si -1.82 0.18 -1.57; Si 1.90 1.08 -1.10; Si 0.20 2.01 1.47; Nb 1.70 -1.77 -0.94; Nb -2.22 0.48 1.37; Nb -0.88 2.54 -0.92; Nb 2.76 0.39 1.33; Si -0.89 -3.06 -0.88; Si -2.05 -2.39 1.30; Si 1.48 -0.31 -3.10"}, "path": {"about": "Energies here are r²SCAN's with the quicker settings, over form A, which is the lowest with the final ones. These hops can be repeated without end, and each round advances the guest by 2.19 Å along [0 0 1] on average.", "forms": {"A": {"energy, eV": 0.0, "form": "The guest is on a site of Si, 0.11 Å from its centre. An atom of Si (3.7 Å from the guest) lies off the sites, 2.24 Å from an atom of Si."}, "B": {"energy, eV": 0.5, "form": "The guest is on a site of Si, 0.04 Å from its centre. Empty or shared site: Si (2.6 Å from the guest). An atom of Si (3.3 Å from the guest) lies off the sites, 2.24 Å from an atom of Si. An atom of Si (3.3 Å from the guest) lies off the sites, 2.25 Å from an atom of Si."}, "C": {"energy, eV": 0.57, "form": "The guest is on a site of Si, 0.06 Å from its centre. An atom of Si (4.3 Å from the guest) lies off the sites, 2.22 Å from an atom of Si."}, "D": {"energy, eV": 0.59, "form": "The guest is on a site of Si, 0.07 Å from its centre. An atom of Si (4.3 Å from the guest) lies off the sites, 2.21 Å from an atom of Si."}, "E": {"energy, eV": 1.88, "form": "The guest lies off the sites, 1.71 Å from the nearest. Empty or shared sites: Si (1.7 Å from the guest), Si (1.7 Å from the guest), Si (1.7 Å from the guest), Si (1.7 Å from the guest). An atom of Si lies off the sites, 2.38 Å from the guest. An atom of Si lies off the sites, 2.38 Å from the guest. An atom of Si lies off the sites, 2.38 Å from the guest. An atom of Si lies off the sites, 2.38 Å from the guest."}}, "hops": [{"from": "B", "to": "C", "in which": "an atom of Si moves 1.62 Å and an atom of Si moves 1.54 Å", "top, eV": 0.76}, {"from": "C", "to": "A", "in which": "an atom of Si moves 2.53 Å, an atom of Si moves 1.79 Å and an atom of Si moves 1.65 Å", "top, eV": 0.76}, {"from": "A", "to": "D", "in which": "an atom of Si moves 1.37 Å and an atom of Si moves 1.27 Å", "top, eV": 0.68}, {"from": "D", "to": "E", "in which": "an atom of Si moves 2.43 Å, an atom of Si moves 1.79 Å and the guest moves 1.76 Å", "top, eV": 2.02}, {"from": "E", "to": "D", "in which": "an atom of Si moves 2.43 Å, an atom of Si moves 1.79 Å and the guest moves 1.76 Å", "top, eV": 2.02}, {"from": "D", "to": "A", "in which": "an atom of Si moves 1.37 Å and an atom of Si moves 1.27 Å", "top, eV": 0.68}, {"from": "A", "to": "C", "in which": "an atom of Si moves 2.53 Å, an atom of Si moves 1.79 Å and an atom of Si moves 1.65 Å", "top, eV": 0.76}, {"from": "C", "to": "B", "in which": "an atom of Si moves 1.62 Å and an atom of Si moves 1.54 Å", "top, eV": 0.76}]}, "run_times": ["r²SCAN relaxation of the perfect supercell, in our DFT code (162 atoms): 75 s on 16 vCPUs (AMD EPYC).", "r²SCAN single points at the full cutoff, on the fine mesh with a search for lower electronic states, and on the coarse mesh, in our DFT code, 4 runs (162 to 163 atoms): 31 to 38 s each on one H100.", "single points in PBEsol, RPBE, optB86b-vdW, in our DFT code, 2 runs (162 to 163 atoms): 15 to 24 s each on one H100.", "relaxations of a reference crystal or molecule in each functional, in our DFT code, 8 runs (1 to 9 atoms): 5 to 38 s each on 8 vCPUs (AMD EPYC).", "a search for forms and paths with the learned potential PET-OMat-S 1.0, which only proposes structures, 2 runs (163 atoms): 2,059 to 2,660 s each on 8 vCPUs (AMD EPYC).", "a stretch of the search for the lowest path, which is many r²SCAN relaxations and elastic bands, in our DFT code (163 atoms): 806 s on one H100."]}